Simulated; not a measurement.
{"series": "Adsorption of the disubstituted silanes, SiH2X2, on GaN(0001), with OH on three in four of the top Ga atoms and H₂O on the rest", "what_changes": "the group X", "about": "These values are gathered from the members' own records, and the series may have further members that aren't given here. A pair of members is compared in the methods that have both. The methods disagree on it if two put it in opposite orders, each by more than any stated margin, and it's otherwise too close to tell if one is within that margin. Signs are counted likewise. A percentage is null where the mean size is within the margin. Agreement between methods doesn't show that they're right.", "quantities": [{"quantity": "adsorption energy, in eV", "methods_and_checks": ["Plane-wave PAW DFT, with one adsorbate in a periodic slab's cell. A learned potential proposed the poses, r²SCAN+rVV10 relaxed the best, and the other functionals took its lowest structure, which they relaxed again on metals and left as it was elsewhere, so another form may be lower in them. Each value is for the lowest structure found in which the adsorbate stays whole, counted from the clean slab and the free adsorbate, and is negative for binding. A member that reacted in every start, or in effect in its lowest structure, is missing. Reactions weren't searched for and no barrier was calculated, so a member with no remark on a lower product may be only metastable too. Members can also differ in their cell, as each one's coverage shows, and unlike surfaces in their slab's thickness and in how fully they're ended."], "members": [{"member": "SiH2Cl2", "note": "1.0 per nm²; Si bonded to the surface's O at 1.84 Å, hydrogen-bonded, with 1 O–H bond of the slab opened; counted from a metastable form of the clean slab; the search also met a lower product of a reaction, at -1.18 eV in r²SCAN+rVV10; its class is unchecked against measurements", "r²SCAN+rVV10": -0.69, "rev-vdW-DF2": -0.47, "RPBE-D3": -0.25, "HSE06-D3": -0.78, "ωB97M-V": -0.62}, {"member": "SiH2I2", "note": "1.0 per nm²; Si bonded to the surface's O at 1.79 Å, hydrogen-bonded, with 1 O–H bond of the slab opened; counted from a metastable form of the clean slab; the search also met a lower product of a reaction, at -1.72 eV in r²SCAN+rVV10; its class is unchecked against measurements", "r²SCAN+rVV10": -0.84, "rev-vdW-DF2": -0.6, "RPBE-D3": -0.39, "HSE06-D3": -1.06, "ωB97M-V": -0.82}, {"member": "SiH2(NHtBu)2", "note": "1.0 per nm²; hydrogen-bonded; counted from a metastable form of the clean slab; its class is unchecked against measurements", "r²SCAN+rVV10": -0.89, "rev-vdW-DF2": -0.76, "RPBE-D3": -0.78, "HSE06-D3": -0.9, "ωB97M-V": -0.9}], "agreement": {"margin": 0.05, "all methods": {"on_each_member's_sign": {"agree": 3, "disagree": 0}, "on_each_pair's_order": {"agree": 2, "disagree": 1}}, "rev-vdW-DF2 against r²SCAN+rVV10": {"on_each_member's_sign": {"agree": 3, "disagree": 0}, "on_each_pair's_order": {"agree": 2, "disagree": 0, "too_close_to_tell": 1}, "mean_difference": 0.197, "mean_absolute_difference_as_percent_of_the_mean_size": 24.4, "mean_absolute_difference_in_changes_between_members_as_percent_of_their_mean_size": 55.0}, "RPBE-D3 against r²SCAN+rVV10": {"on_each_member's_sign": {"agree": 3, "disagree": 0}, "on_each_pair's_order": {"agree": 2, "disagree": 0, "too_close_to_tell": 1}, "mean_difference": 0.333, "mean_absolute_difference_as_percent_of_the_mean_size": 41.3, "mean_absolute_difference_in_changes_between_members_as_percent_of_their_mean_size": 170.0}, "HSE06-D3 against r²SCAN+rVV10": {"on_each_member's_sign": {"agree": 3, "disagree": 0}, "on_each_pair's_order": {"agree": 2, "disagree": 0, "too_close_to_tell": 1}, "mean_difference": -0.107, "mean_absolute_difference_as_percent_of_the_mean_size": 13.2, "mean_absolute_difference_in_changes_between_members_as_percent_of_their_mean_size": 105.0}, "ωB97M-V against r²SCAN+rVV10": {"on_each_member's_sign": {"agree": 3, "disagree": 0}, "on_each_pair's_order": {"agree": 2, "disagree": 0, "too_close_to_tell": 1}, "mean_difference": 0.0267, "mean_absolute_difference_as_percent_of_the_mean_size": 4.1, "mean_absolute_difference_in_changes_between_members_as_percent_of_their_mean_size": 40.0}}}]}